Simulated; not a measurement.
{"formula": "K3La(BO3)2", "space_group": "Pnnm", "property": "Bader charges", "method": {"name": "r²SCAN, with Bader's analysis of the density", "program": "our DFT code", "known_error": "In our tests on over 100 crystals, our DFT code's and VASP's mean charges of an element differed by 0.01 e in the median, and by about 0.3 e at most, in perchlorates, where our DFT code's match a calculation with all the electrons."}, "notes": ["A Bader charge is not an oxidation state: in a salt it's usually smaller, and in an alloy it also counts how the atoms share the space.", "Our own script averages the atoms' charges, and gives any maximum of the density on a bond between two like atoms of a non-metal or metalloid to those atoms.", "The remaining notes are on the crystal's structure and ground state.", "The gap in r²SCAN is typically 20 to 30% too narrow, by our tests."], "values": {"mean_charges_e": {"K": 0.85, "La": 2.2, "B": 2.39, "O": -1.59}, "mean_basin_volumes_Å3": {"K": 20.3, "La": 18.4, "B": 1.8, "O": 18.1}}, "structure": {"cell": {"a": 6.964, "b": 9.705, "c": 5.676}, "sites": [["K", "2a", 0, 0, 0], ["K", "4g", 0.2381, 0.3317, 0], ["La", "2d", 0, 0.5, 0.5], ["B", "4g", 0.2423, 0.6648, 0], ["O", "4g", 0.296, 0.8021, 0], ["O", "8h", 0.2147, 0.5962, 0.2109]], "relaxed_in": "r²SCAN", "starting_structure": "a guess, made by putting other elements into another crystal's structure, and relaxing or resizing it with learned potentials"}, "ground_state": {"method": "r²SCAN", "program": "our DFT code", "energy_above_hull_meV_per_atom": 0, "magnetic_order": "none"}, "run_times": {"this_property": ["Our DFT code, r²SCAN single point with Bader charges (24 atoms, 96 k-points): 57 s on 4 vCPUs (Intel Xeon)."]}}